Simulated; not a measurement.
{"material": "Pnma MoO₃(100) on P4mm BaTiO₃(110)", "family": "junctions of semiconductors and insulators", "design": {"substrate": "BaTiO3", "film": "MoO3", "fit": 1}, "method": "One abrupt interface between two stoichiometric slabs in vacuum, at 0 K, with the film strained to the substrate. Indices are on the axes of each space group's standard setting. Each crystal was relaxed beforehand in r²SCAN+rVV10 in VASP. The learned potential PET-MAD ranked its faces and endings, and with D3 chose the arrangement, and but for magnetic metals and some other magnets set the film's thinning and inner displacements and each slab's far face, which DFT holds as they are. r²SCAN+rVV10 in our DFT code (PAW, 480 eV, dipole correction) relaxed up to 6 Å on each side of the interface, and the same atoms of each slab alone, for up to three pairs of endings. The values are those of the pair with the highest work of separation less the cost of its two cuts, which is the potential's less what the bare slabs gain in DFT. Band edges are those of the unstrained bulk crystals in HSE06, plus any spin–orbit shift from r²SCAN in VASP, lined up by the atoms' potentials in each slab's middle, and followed to the interface along any field there.", "check_against_measurements": {"summary": "The valence offsets were compared with published measurements on 103 pairs, whatever face was measured, and the conduction offsets on 40, many of them derived from measured gaps. They were 0.91 and 0.93 eV off (root mean square). Half of the valence offsets were within 0.38 eV, but 19 missed by over 1 eV, and the worst by 3.9 eV. Sorted afterwards, those with a face that is said to be made neutral by a partly filled plane, or with a warning of a field, did no better than predicting no change, and those with a gap of over 6 eV were about 1.2 eV off. The work and the dipole are unchecked. About a fifth of the library was added after this comparison: most of its magnets, ordered alloys and semimetals, every crystal of over 24 atoms, and those with Pr, Nd or a noble gas.", "properties": {"valence offset": {"bar": "missed, with a mean error in a change of 0.92 eV, against a bar of 0.35 and 1.76 for predicting no change", "least_change_taken_as_resolved": "0.95 eV"}, "conduction offset": {"bar": "missed, with a mean error in a change of 0.70 eV, against a bar of 0.35 and 1.42 for predicting no change", "least_change_taken_as_resolved": "0.95 eV"}}}, "warnings": ["Nothing tests how far the two crystals would react in time, or whether this interface could be grown. Other faces, endings or oxygen contents can give very different values."], "caution": "Some of these results are doubtful; see the notes after them.", "substrate": {"formula": "BaTiO3", "space_group": "P4mm", "lattice_lengths_A": [3.976, 3.976, 4.038], "face": "(110)", "cells_in_the_ending": 1, "outer_planes_before_relaxing": "O, BaTiO at 1.4 Å, O₂ at 2.8 Å (the cut goes through a plane of O₂, and leaves it partly filled, with O)", "on_the_relaxed_bare_face": "each element's outermost atom lies at a depth of 0.0 Å for O, 1.0 Å for Ba and 1.2 Å for Ti", "hse06_gap_eV": 3.28, "r2scan_rvv10_gap_without_spin_orbit_coupling_eV": 2.21, "spin_orbit_coupling_included": true, "bare_ionisation_energy_eV": 6.91, "bare_electron_affinity_eV": 3.62}, "film": {"formula": "MoO3", "space_group": "Pnma", "lattice_lengths_A": [13.616, 3.687, 3.901], "face": "(100)", "cells_in_the_ending": 1, "outer_planes_before_relaxing": "O, MoO at 1.8 Å, O at 2.2 Å", "on_the_relaxed_bare_face": "each element's outermost atom lies at a depth of 0.0 Å for O and 1.7 Å for Mo", "note": "The lattice lengths are the unstrained crystal's, and the bare levels the strained film's.", "hse06_gap_eV": 3.2, "r2scan_rvv10_gap_without_spin_orbit_coupling_eV": 2.25, "spin_orbit_coupling_included": true, "bare_ionisation_energy_eV": 9.57, "bare_electron_affinity_eV": 6.37}, "fit": "3 cells of MoO₃(100) on 2 of BaTiO₃(110), with [001] along [001], in 45.4 Å² and 142 atoms; the film is strained by +3.5% and +1.7% in the plane and −2.3% along its normal", "values": {"valence_offset_eV": -2.35, "conduction_offset_eV": -2.43, "work_of_separation_J_per_m2": 0.33, "shortest_distance_across_A": 2.8, "interface_dipole_eV": 0.32, "alignment": "staggered (type II), with the lower conduction edge in MoO₃ and the higher valence edge in BaTiO₃"}, "standard_errors": {"valence_offset_eV": 0.2, "conduction_offset_eV": 0.2, "interface_dipole_eV": 0.2}, "definitions": {"valence_offset_eV": "The film's valence edge less the substrate's.", "conduction_offset_eV": "The film's conduction edge less the substrate's.", "work_of_separation_J_per_m2": "The energy to part the interface into two relaxed slabs, with the film still strained.", "shortest_distance_across_A": "The shortest distance between an atom of the substrate and one of the film.", "interface_dipole_eV": "How far joining raises the film's levels against the substrate's, from where a common vacuum level puts them.", "standard_errors": "Rough allowances for tied endings, a field in a slab, charge in r²SCAN's bands or a semimetal's gap on the k-mesh. They aren't statistical, and leave out the method's own error."}, "search": ["the learned potential PET-MAD, with D3's dispersion, relaxed 32 placings, and has a work of separation of 0.56 J/m² for this one", "BaTiO₃ ends, before relaxing and in one cell of its face, in O, BaTiO at 1.4 Å, O₂ at 2.8 Å (the cut goes through a plane of O₂, and leaves it partly filled, with O)", "MoO₃ ends, before relaxing and in one cell of its face, in O, MoO at 1.8 Å, O at 2.2 Å"], "other_endings": [], "bonding": "shortest distance across 2.80 Å (O–O, the film's atom first); contacts within 1.17 times their covalent radii and 0.7 Å of both atoms' shortest: O–Ba 4.4 per nm² at 2.87–2.95 Å", "structure": {"cell_A": [[4.038, 0.0, 0.0], [0.0, 11.246, 0.0], [0.0, 0.0, 53.76]], "symbols": "O Ba Ti O O O Ba Ti O O O Ba Ti O O O Ba Ti O O O Ba Ti O O O Ba Ti O O O Ba Ti O O O Ba Ti O O O Ba Ti O O O Ba Ti O O O Ba Ti O O O Ba Ti O O O Ba Ti O O O Ba Ti O O O Mo O O O O Mo O O Mo O O O O Mo O O Mo O O O O Mo O O Mo O O O O Mo O O Mo O O O O Mo O O Mo O O O O Mo O O Mo O O O O Mo O O Mo O O O O Mo O O Mo O O O O Mo O", "substrate_atoms": 70, "positions_from_the_learned_potential_A": [[1.97, 1.4, 6.64], [4.04, 11.24, 7.66], [2.06, 2.59, 7.91], [3.96, 2.93, 7.83], [1.96, 4.35, 9.15], [1.98, 1.46, 9.31], [0.02, 2.79, 10.66], [2.1, 11.16, 10.62], [3.95, 11.24, 10.62], [1.97, 1.41, 12.04], [1.97, 4.22, 12.04], [0.01, 0.0, 13.45], [2.09, 2.81, 13.45], [3.95, 2.81, 13.45], [1.97, 4.22, 14.86], [1.97, 1.41, 14.86], [0.01, 2.81, 16.26], [2.09, 0.0, 16.26], [3.95, 0.0, 16.26], [1.97, 1.41, 17.67], [1.97, 4.22, 17.67], [0.01, 0.0, 19.07], [2.09, 2.81, 19.07], [3.95, 2.81, 19.07], [1.97, 4.24, 20.49], [1.97, 1.46, 20.41], [0.01, 2.8, 21.85], [2.11, 11.16, 21.95], [3.95, 0.01, 21.88], [1.98, 1.48, 23.16], [1.97, 4.38, 23.36], [4.03, 11.23, 25.04], [2.05, 2.6, 24.59], [3.97, 2.91, 24.63], [1.99, 1.41, 25.83], [1.97, 7.02, 6.64], [4.04, 5.62, 7.66], [2.06, 8.22, 7.91], [3.96, 8.55, 7.83], [1.96, 9.98, 9.15], [1.98, 7.08, 9.31], [0.02, 8.41, 10.66], [2.1, 5.54, 10.62], [3.95, 5.61, 10.62], [1.97, 7.03, 12.04], [1.97, 9.84, 12.04], [0.01, 5.62, 13.45], [2.09, 8.43, 13.45], [3.95, 8.43, 13.45], [1.97, 9.84, 14.86], [1.97, 7.03, 14.86], [0.01, 8.43, 16.26], [2.09, 5.62, 16.26], [3.95, 5.62, 16.26], [1.97, 7.03, 17.67], [1.97, 9.84, 17.67], [0.01, 5.62, 19.07], [2.09, 8.43, 19.07], [3.95, 8.43, 19.07], [1.97, 9.86, 20.49], [1.97, 7.08, 20.41], [0.02, 8.43, 21.86], [2.11, 5.55, 21.93], [3.95, 5.64, 21.88], [1.98, 7.11, 23.16], [1.96, 10.0, 23.39], [4.04, 5.6, 24.95], [2.06, 8.21, 24.6], [3.97, 8.52, 24.64], [1.99, 6.99, 25.83], [3.85, 10.15, 47.12], [3.61, 10.15, 45.47], [1.89, 10.15, 45.31], [3.94, 0.78, 44.96], [4.0, 10.15, 43.19], [2.01, 0.78, 42.87], [0.29, 0.78, 42.69], [0.07, 0.78, 41.03], [2.09, 10.15, 40.47], [2.31, 10.15, 38.81], [4.03, 10.12, 38.63], [1.98, 0.77, 38.31], [1.93, 10.14, 36.54], [3.91, 0.8, 36.22], [1.59, 0.76, 36.04], [1.81, 0.75, 34.38], [3.83, 10.12, 33.82], [3.62, 10.11, 32.17], [1.9, 10.13, 31.97], [3.95, 0.77, 31.6], [4.04, 10.1, 29.93], [2.03, 0.76, 29.55], [0.31, 0.75, 29.42], [0.03, 0.51, 27.77], [3.85, 2.65, 47.12], [3.61, 2.65, 45.47], [1.89, 2.65, 45.31], [3.94, 4.53, 44.96], [4.0, 2.65, 43.19], [2.01, 4.53, 42.87], [0.29, 4.53, 42.69], [0.07, 4.53, 41.03], [2.09, 2.65, 40.47], [2.31, 2.65, 38.81], [4.03, 2.62, 38.63], [1.98, 4.52, 38.31], [1.93, 2.65, 36.54], [3.91, 4.55, 36.22], [1.59, 4.51, 36.04], [1.81, 4.5, 34.38], [3.83, 2.63, 33.82], [3.63, 2.65, 32.17], [1.91, 2.64, 31.95], [3.96, 4.5, 31.62], [4.02, 2.65, 29.75], [2.03, 4.51, 29.41], [0.33, 4.51, 29.24], [0.1, 4.51, 27.56], [3.85, 6.4, 47.12], [3.61, 6.4, 45.47], [1.89, 6.4, 45.31], [3.94, 8.28, 44.96], [4.0, 6.4, 43.19], [2.01, 8.28, 42.87], [0.29, 8.28, 42.69], [0.07, 8.28, 41.03], [2.09, 6.4, 40.47], [2.31, 6.4, 38.81], [4.03, 6.37, 38.63], [1.98, 8.27, 38.31], [1.93, 6.39, 36.54], [3.91, 8.3, 36.22], [1.59, 8.26, 36.04], [1.81, 8.25, 34.38], [3.83, 6.37, 33.82], [3.63, 6.37, 32.17], [1.91, 6.36, 31.94], [3.95, 8.23, 31.67], [4.03, 6.37, 29.73], [2.04, 8.25, 29.46], [0.33, 8.28, 29.29], [0.09, 8.5, 27.65]], "relaxed_positions_A": [[1.97, 1.4, 6.64], [4.04, 11.24, 7.66], [2.06, 2.59, 7.91], [3.96, 2.93, 7.83], [1.96, 4.35, 9.15], [1.98, 1.46, 9.31], [0.02, 2.79, 10.66], [2.1, 11.16, 10.62], [3.95, 11.24, 10.62], [1.97, 1.41, 12.04], [1.97, 4.22, 12.04], [0.01, 0.0, 13.45], [2.09, 2.81, 13.45], [3.95, 2.81, 13.45], [1.97, 4.22, 14.86], [1.97, 1.41, 14.86], [0.01, 2.81, 16.26], [2.09, 0.0, 16.26], [3.95, 0.0, 16.26], [1.97, 1.41, 17.67], [1.97, 4.22, 17.67], [0.01, 0.0, 19.07], [2.09, 2.81, 19.07], [3.95, 2.81, 19.07], [1.98, 4.24, 20.51], [1.97, 1.45, 20.45], [0.01, 2.83, 21.86], [2.1, 11.19, 21.91], [3.95, 0.03, 21.91], [1.98, 1.5, 23.21], [1.97, 4.41, 23.39], [4.03, 11.3, 24.85], [2.04, 2.66, 24.6], [3.98, 2.96, 24.65], [1.99, 1.5, 25.9], [1.97, 7.02, 6.64], [4.04, 5.62, 7.66], [2.06, 8.22, 7.91], [3.96, 8.55, 7.83], [1.96, 9.98, 9.15], [1.98, 7.08, 9.31], [0.02, 8.41, 10.66], [2.1, 5.54, 10.62], [3.95, 5.61, 10.62], [1.97, 7.03, 12.04], [1.97, 9.84, 12.04], [0.01, 5.62, 13.45], [2.09, 8.43, 13.45], [3.95, 8.43, 13.45], [1.97, 9.84, 14.86], [1.97, 7.03, 14.86], [0.01, 8.43, 16.26], [2.09, 5.62, 16.26], [3.95, 5.62, 16.26], [1.97, 7.03, 17.67], [1.97, 9.84, 17.67], [0.01, 5.62, 19.07], [2.09, 8.43, 19.07], [3.95, 8.43, 19.07], [1.98, 9.87, 20.51], [1.97, 7.07, 20.46], [0.01, 8.45, 21.87], [2.1, 5.58, 21.9], [3.95, 5.66, 21.9], [1.98, 7.12, 23.21], [1.97, 10.03, 23.39], [4.03, 5.67, 24.87], [2.05, 8.26, 24.62], [3.97, 8.58, 24.66], [1.98, 7.07, 25.9], [3.86, 10.15, 47.0], [3.62, 10.15, 45.35], [1.89, 10.15, 45.19], [3.95, 0.78, 44.84], [4.01, 10.15, 43.07], [2.02, 0.78, 42.76], [0.3, 0.78, 42.58], [0.08, 0.78, 40.92], [2.1, 10.15, 40.35], [2.32, 10.15, 38.69], [4.04, 10.12, 38.52], [1.98, 0.77, 38.19], [1.93, 10.14, 36.42], [3.92, 0.8, 36.1], [1.6, 0.76, 35.92], [1.82, 0.75, 34.26], [3.84, 10.12, 33.7], [3.59, 10.12, 32.05], [1.88, 10.12, 31.89], [3.93, 0.76, 31.55], [4.04, 10.12, 29.87], [2.04, 0.76, 29.47], [0.32, 0.74, 29.32], [0.07, 0.51, 27.68], [3.86, 2.65, 47.0], [3.62, 2.65, 45.35], [1.89, 2.65, 45.19], [3.95, 4.53, 44.84], [4.01, 2.65, 43.07], [2.02, 4.53, 42.76], [0.3, 4.53, 42.58], [0.08, 4.53, 40.92], [2.1, 2.65, 40.35], [2.32, 2.65, 38.69], [4.04, 2.62, 38.52], [1.98, 4.52, 38.19], [1.93, 2.65, 36.42], [3.92, 4.55, 36.1], [1.6, 4.51, 35.92], [1.82, 4.5, 34.26], [3.84, 2.62, 33.7], [3.61, 2.63, 32.05], [1.89, 2.64, 31.87], [3.94, 4.5, 31.52], [4.02, 2.63, 29.74], [2.03, 4.5, 29.42], [0.31, 4.5, 29.26], [0.08, 4.55, 27.6], [3.86, 6.4, 47.0], [3.62, 6.4, 45.35], [1.89, 6.4, 45.19], [3.95, 8.28, 44.84], [4.01, 6.4, 43.07], [2.02, 8.28, 42.76], [0.3, 8.28, 42.58], [0.08, 8.28, 40.92], [2.1, 6.4, 40.35], [2.32, 6.4, 38.69], [4.04, 6.37, 38.52], [1.98, 8.27, 38.19], [1.93, 6.39, 36.42], [3.92, 8.3, 36.1], [1.6, 8.25, 35.92], [1.82, 8.25, 34.26], [3.84, 6.37, 33.7], [3.61, 6.37, 32.05], [1.89, 6.36, 31.87], [3.93, 8.24, 31.56], [4.02, 6.37, 29.76], [2.04, 8.24, 29.46], [0.32, 8.26, 29.3], [0.08, 8.44, 27.66]], "largest_force_eV_per_A": 0.021}, "notes_on_the_results": {"warnings": ["BaTiO₃'s bare levels, and so the dipole, are those of its partly filled plane, and may be far from a real surface's. So may the line-up, where the crystals hardly bond.", "In r²SCAN's narrower gaps the two crystals' bands overlap, so charge that passes between them may make the offsets too small."]}, "run_times": ["structure search with the learned potential PET-MAD and D3 (142 atoms): 391 s on 16 vCPUs (AMD EPYC).", "r²SCAN+rVV10 potentials and edges of a bulk crystal in our DFT code, 2 runs (5 to 16 atoms): 6 to 7 s each on 16 vCPUs (AMD EPYC, Intel Xeon).", "HSE06 band edges of a bulk crystal in our DFT code, 2 runs (5 to 16 atoms): 13 to 14 s each on 16 vCPUs (Intel Xeon).", "r²SCAN+rVV10 relaxation of a slab in our DFT code, 3 runs (70 to 142 atoms): 45 to 497 s each on 16 vCPUs (AMD EPYC, Intel Xeon).", "r²SCAN+rVV10 single point of a slab in our DFT code, 3 runs (70 to 142 atoms): 28 to 156 s each on 16 vCPUs (AMD EPYC)."]}